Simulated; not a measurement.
{"material": "Pbcn Mo₂C(101) on P4₂/nmc HfO₂(101)", "family": "metals on semiconductors and insulators", "design": {"substrate": "HfO2 P4_2/nmc", "film": "Mo2C", "fit": 1}, "method": "One abrupt interface between two stoichiometric slabs in vacuum, at 0 K, with the film strained to the substrate. Indices are on the axes of each space group's standard setting. Each crystal was relaxed beforehand in r²SCAN+rVV10 in VASP. The learned potential PET-MAD ranked its faces and endings, and with D3 chose the arrangement, and but for magnetic metals and some other magnets set the film's thinning and inner displacements and each slab's far face, which DFT holds as they are. r²SCAN+rVV10 in our DFT code (PAW, 480 eV, dipole correction) relaxed up to 6 Å on each side of the interface, and the same atoms of each slab alone, for up to three pairs of endings. The values are those of the pair with the highest work of separation less the cost of its two cuts, which is the potential's less what the bare slabs gain in DFT. Band edges are those of the unstrained bulk crystals in HSE06, plus any spin–orbit shift from r²SCAN in VASP, lined up by the atoms' potentials in each slab's middle, and followed to the interface along any field there.", "check_against_measurements": {"summary": "The barriers were compared with published measurements on 249 pairs, whatever face was measured and with a pair's two barriers related by its measured gap, and were 0.45 eV off for electrons and 0.53 for holes (root mean square), with the largest misses on wide gaps. Their differences between two substrates under one metal beat predicting none, though for electrons only narrowly without the gaps of over 5 eV, but those between two metals on one substrate didn't: they were 0.44 eV off against 0.38, though 70% of those measured at 0.2 eV or more had the right sign. The works were compared with those of 62 pairs, mostly from liquid drops on ceramics or glass and then raised by 28% (the median by which the solid metals' calculated surface energies exceed their liquids' measured surface tensions), and were 0.76 J/m² too high on average, most of all on nitrides, SiC and diamond, and their differences were worse than predicting none (1.04 against 0.54 J/m²). The dipole is unchecked. Where two metals' barriers were calculated to differ by 0.65 eV or more, the measured difference was typically a third of that, so a ranking of metals is the calculation's, and may not hold in real contacts. The 25 electron barriers that were calculated at 0.6 eV or less, with 1.5 eV or more for holes, were 0.5 eV too low on average. About a fifth of the library was added after this comparison: most of its magnets, ordered alloys and semimetals, every crystal of over 24 atoms, and those with Pr, Nd or a noble gas. Eleven electron barriers with those metals, seven of them Cr's, were then 0.77 eV off, or 0.43 without Cr on BN, which was 2.2 eV too low. Three more were stopped unfinished.", "properties": {"electron barrier": {"bar": "missed, with an error in a change of substrate of 0.63 eV, against a bar of 0.40 and 1.31 for predicting no change", "least_change_taken_as_resolved": "0.65 eV"}, "hole barrier": {"bar": "missed, with an error in a change of substrate of 0.80 eV, against a bar of 0.40 and 1.71 for predicting no change", "least_change_taken_as_resolved": "0.8 eV"}}, "failed": {"a barrier's change between two metals on one substrate": "an error of 0.44 eV, against a bar of 0.40 and 0.38 for predicting no change", "work of separation": "an error in a change of 1.04 J/m², against a bar of 0.45 and 0.54 for predicting no change"}}, "known_limit": "Against measurements of liquid metals on crystals with a gap, this method's works of separation did worse than predicting no change. They are those of ideal, clean faces, and can be many times the measured ones, above all on diamond, SiC and nitrides.", "warnings": ["Nothing tests how far the two crystals would react in time, or whether this interface could be grown. Other faces, endings or oxygen contents can give very different values."], "substrate": {"formula": "HfO2", "space_group": "P4_2/nmc", "lattice_lengths_A": [3.564, 3.564, 5.152], "face": "(101)", "cells_in_the_ending": 1, "outer_planes_before_relaxing": "O₂, Hf₂ at 0.9 Å, O₂ at 1.6 Å, O₂ at 3.1 Å", "on_the_relaxed_bare_face": "each element's outermost atom lies at a depth of 0.0 Å for O and 0.8 Å for Hf", "hse06_gap_eV": 6.3, "r2scan_rvv10_gap_without_spin_orbit_coupling_eV": 5.16, "spin_orbit_coupling_included": true, "bare_ionisation_energy_eV": 8.32, "bare_electron_affinity_eV": 2.02}, "film": {"formula": "Mo2C", "space_group": "Pbcn", "lattice_lengths_A": [4.721, 6.046, 5.207], "face": "(101)", "cells_in_the_ending": 1, "outer_planes_before_relaxing": "Mo₂C₂, Mo₂ at 0.6 Å, Mo₂C₂ at 1.9 Å, Mo₂ at 2.3 Å", "on_the_relaxed_bare_face": "each element's outermost atom lies at a depth of 0.0 Å for C and 0.1 Å for Mo", "note": "The lattice lengths are the unstrained crystal's, and the bare levels the strained film's.", "bare_work_function_eV": 4.27}, "fit": "1 cell of Mo₂C(101) on 2 of HfO₂(101), with [010] along [10-1], in 44.7 Å² and 126 atoms; the film is strained by +3.6% and +1.4% in the plane and −1.9% along its normal", "values": {"electron_barrier_eV": 2.61, "hole_barrier_eV": 3.69, "work_of_separation_J_per_m2": 1.88, "shortest_distance_across_A": 2.09, "interface_dipole_eV": -0.36}, "standard_errors": {}, "definitions": {"electron_barrier_eV": "The substrate's conduction edge less the Fermi level.", "hole_barrier_eV": "The Fermi level less the substrate's valence edge.", "work_of_separation_J_per_m2": "The energy to part the interface into two relaxed slabs, with the film still strained.", "shortest_distance_across_A": "The shortest distance between an atom of the substrate and one of the film.", "interface_dipole_eV": "How far joining raises the film's levels against the substrate's, from where a common vacuum level puts them."}, "search": ["the learned potential PET-MAD, with D3's dispersion, relaxed 48 placings of 3 pairs of endings, and has a work of separation of 2.00 J/m² for this one", "HfO₂ ends, before relaxing and in one cell of its face, in O₂, Hf₂ at 0.9 Å, O₂ at 1.6 Å, O₂ at 3.1 Å", "Mo₂C ends, before relaxing and in one cell of its face, in Mo₂C₂, Mo₂ at 0.6 Å, Mo₂C₂ at 1.9 Å, Mo₂ at 2.3 Å"], "other_endings": ["in the same DFT with Mo₂C ending in Mo, Mo₂C₂ at 1.3 Å, Mo₂ at 1.7 Å, Mo₂C₂ at 3.1 Å (the cut goes through a plane of Mo₂C₂, and leaves it partly filled, with Mo), which ranks 0.08 J/m² behind: electron barrier 1.79 eV, hole barrier 4.52 eV, dipole +0.22 eV and work of separation 1.91 J/m², with a bare work function of 4.02 eV for Mo₂C and Mo–O nearest across (its joined cell's furthest atom, of O, moved 0.57 Å)", "in the same DFT with Mo₂C ending in MoC₂, Mo₂ at 0.5 Å, Mo₂C₂ at 1.9 Å, Mo₂ at 2.3 Å (the cut goes through a plane of Mo₂C₂, and leaves it partly filled, with MoC₂), which ranks 0.31 J/m² behind: electron barrier 2.36 eV, hole barrier 3.95 eV, dipole +0.09 eV and work of separation 1.70 J/m², with a bare work function of 4.47 eV for Mo₂C and Mo–O nearest across (its joined cell's furthest atom, of Mo, moved 0.46 Å)"], "bonding": "shortest distance across 2.09 Å (Mo–O, the film's atom first); contacts within 1.17 times their covalent radii and 0.7 Å of both atoms' shortest: Mo–O 11.2 per nm² at 2.09–2.26 Å, C–Hf 4.5 per nm² at 2.55–2.74 Å", "structure": {"cell_A": [[0.0, 6.265, 0.0], [-7.128, 0.0, 0.0], [0.0, 0.0, 44.8]], "symbols": "O O Hf Hf O O O O Hf Hf O O O O Hf Hf O O O O Hf Hf O O O O Hf Hf O O O O Hf Hf O O O O Hf Hf O O O O Hf Hf O O O O Hf Hf O O O O Hf Hf O O O O Hf Hf O O O O Hf Hf O O O O Hf Hf O O O O Hf Hf O O Mo Mo C C Mo Mo Mo Mo C C Mo Mo Mo Mo C C Mo Mo Mo Mo C C Mo Mo Mo Mo C C Mo Mo Mo Mo C C Mo Mo Mo Mo C C Mo Mo", "substrate_atoms": 84, "positions_from_the_learned_potential_A": [[-1.8, 5.68, 6.62], [-3.56, 2.24, 6.82], [-3.55, 4.52, 7.55], [-1.79, 1.3, 7.45], [-1.78, 3.64, 8.14], [-3.57, 0.11, 8.38], [-1.79, 1.51, 9.52], [-3.56, 4.26, 9.78], [-3.56, 0.28, 10.42], [-1.78, 3.38, 10.38], [-1.78, 5.68, 11.01], [-3.56, 2.15, 11.27], [-1.78, 3.57, 12.46], [-3.56, 0.02, 12.75], [-3.56, 2.3, 13.34], [-1.78, 5.43, 13.34], [-1.78, 1.45, 13.93], [-3.56, 4.17, 14.21], [-1.78, 5.59, 15.4], [-3.56, 2.05, 15.68], [-3.56, 4.33, 16.27], [-1.78, 1.2, 16.27], [-1.78, 3.47, 16.86], [-3.56, 6.2, 17.15], [-1.78, 1.36, 18.33], [-3.56, 4.08, 18.61], [-3.56, 0.09, 19.2], [-1.78, 3.22, 19.2], [-1.78, 5.5, 19.79], [-3.56, 1.96, 20.08], [-1.75, 3.39, 21.3], [-3.59, 6.08, 21.56], [-3.65, 2.15, 22.11], [-1.82, 5.26, 22.07], [-1.89, 1.32, 22.74], [-3.56, 3.98, 23.15], [-1.49, 5.45, 24.05], [-3.71, 1.84, 24.6], [-3.72, 4.02, 25.23], [-1.88, 1.03, 24.89], [-1.79, 3.18, 25.53], [-3.0, 5.82, 25.99], [-5.36, 5.68, 6.62], [-7.13, 2.24, 6.82], [-7.12, 4.52, 7.55], [-5.35, 1.3, 7.45], [-5.34, 3.64, 8.14], [-0.01, 0.11, 8.38], [-5.35, 1.51, 9.52], [-7.13, 4.26, 9.78], [-7.13, 0.28, 10.42], [-5.35, 3.38, 10.38], [-5.35, 5.68, 11.01], [-7.13, 2.15, 11.27], [-5.35, 3.57, 12.46], [0.0, 0.02, 12.75], [0.0, 2.3, 13.34], [-5.35, 5.43, 13.34], [-5.35, 1.45, 13.93], [0.0, 4.17, 14.21], [-5.35, 5.59, 15.4], [0.0, 2.05, 15.68], [0.0, 4.33, 16.27], [-5.35, 1.2, 16.27], [-5.35, 3.47, 16.86], [0.0, 6.2, 17.15], [-5.35, 1.36, 18.33], [0.0, 4.08, 18.61], [0.0, 0.09, 19.2], [-5.35, 3.22, 19.2], [-5.35, 5.5, 19.79], [0.0, 1.96, 20.08], [-5.29, 3.38, 21.28], [-0.02, 6.12, 21.59], [-0.04, 2.13, 22.13], [-5.38, 5.24, 22.2], [-5.36, 1.21, 22.77], [-6.91, 3.95, 23.06], [-5.28, 5.4, 24.4], [-0.08, 1.82, 24.3], [-0.08, 4.29, 25.1], [-5.55, 1.08, 25.05], [-5.56, 3.16, 25.72], [-0.05, 6.24, 26.02], [-3.64, 5.92, 38.06], [-3.41, 2.87, 37.92], [-4.94, 4.32, 38.18], [-1.37, 2.85, 37.87], [-6.45, 3.0, 37.53], [-6.22, 5.84, 37.41], [-1.43, 4.52, 36.56], [-1.45, 1.32, 36.45], [-2.94, 6.03, 36.22], [-6.5, 1.33, 36.25], [-4.39, 1.39, 36.01], [-4.39, 4.41, 35.93], [-6.69, 6.0, 34.8], [-6.63, 2.89, 34.77], [-1.0, 4.44, 34.53], [-4.54, 2.86, 34.47], [-2.43, 2.85, 34.24], [-2.42, 6.0, 34.21], [-4.7, 4.45, 33.09], [-4.68, 1.32, 33.06], [-6.14, 6.0, 32.8], [-2.59, 1.32, 32.8], [-0.49, 1.3, 32.53], [-0.47, 4.45, 32.5], [-2.75, 5.99, 31.4], [-2.73, 2.85, 31.31], [-4.21, 4.43, 31.07], [-0.62, 2.85, 31.12], [-5.65, 2.83, 30.87], [-5.64, 6.02, 30.8], [-0.78, 4.41, 29.71], [-0.76, 1.34, 29.61], [-2.26, 6.03, 29.4], [-5.8, 1.35, 29.31], [-3.68, 1.37, 29.16], [-3.78, 4.52, 29.07], [-6.1, 6.0, 28.0], [-5.82, 2.9, 27.9], [-0.25, 4.32, 27.66], [-3.8, 2.89, 27.65], [-1.82, 2.88, 27.66], [-1.63, 5.88, 27.52]], "relaxed_positions_A": [[-1.8, 5.68, 6.62], [-3.56, 2.24, 6.82], [-3.55, 4.52, 7.55], [-1.79, 1.3, 7.45], [-1.78, 3.64, 8.14], [-3.57, 0.11, 8.38], [-1.79, 1.51, 9.52], [-3.56, 4.26, 9.78], [-3.56, 0.28, 10.42], [-1.78, 3.38, 10.38], [-1.78, 5.68, 11.01], [-3.56, 2.15, 11.27], [-1.78, 3.57, 12.46], [-3.56, 0.02, 12.75], [-3.56, 2.3, 13.34], [-1.78, 5.43, 13.34], [-1.78, 1.45, 13.93], [-3.56, 4.17, 14.21], [-1.78, 5.59, 15.4], [-3.56, 2.05, 15.68], [-3.56, 4.33, 16.27], [-1.78, 1.2, 16.27], [-1.78, 3.47, 16.86], [-3.56, 6.2, 17.15], [-1.78, 1.36, 18.33], [-3.56, 4.08, 18.61], [-3.56, 0.09, 19.2], [-1.78, 3.22, 19.2], [-1.78, 5.5, 19.79], [-3.56, 1.96, 20.08], [-1.77, 3.39, 21.28], [-3.57, 6.04, 21.52], [-3.67, 2.16, 22.12], [-1.82, 5.24, 22.07], [-1.89, 1.33, 22.73], [-3.59, 4.0, 23.16], [-1.45, 5.47, 24.03], [-3.77, 1.8, 24.53], [-3.77, 4.01, 25.2], [-1.89, 1.04, 24.87], [-1.82, 3.15, 25.46], [-3.06, 5.82, 25.87], [-5.36, 5.68, 6.62], [-7.13, 2.24, 6.82], [-7.12, 4.52, 7.55], [-5.35, 1.3, 7.45], [-5.34, 3.64, 8.14], [-0.01, 0.11, 8.38], [-5.35, 1.51, 9.52], [-7.13, 4.26, 9.78], [-7.13, 0.28, 10.42], [-5.35, 3.38, 10.38], [-5.35, 5.68, 11.01], [-7.13, 2.15, 11.27], [-5.35, 3.57, 12.46], [0.0, 0.02, 12.75], [0.0, 2.3, 13.34], [-5.35, 5.43, 13.34], [-5.35, 1.45, 13.93], [0.0, 4.17, 14.21], [-5.35, 5.59, 15.4], [0.0, 2.05, 15.68], [0.0, 4.33, 16.27], [-5.35, 1.2, 16.27], [-5.35, 3.47, 16.86], [0.0, 6.2, 17.15], [-5.35, 1.36, 18.33], [0.0, 4.08, 18.61], [0.0, 0.09, 19.2], [-5.35, 3.22, 19.2], [-5.35, 5.5, 19.79], [0.0, 1.96, 20.08], [-5.28, 3.42, 21.26], [-0.04, 6.07, 21.55], [-0.01, 2.1, 22.16], [-5.38, 5.27, 22.23], [-5.35, 1.17, 22.56], [-6.91, 3.9, 23.09], [-5.35, 5.44, 24.42], [0.0, 1.65, 24.29], [-0.1, 4.33, 25.12], [-5.54, 1.06, 25.31], [-5.6, 3.16, 25.71], [-0.12, 6.21, 26.1], [-3.79, 5.88, 38.08], [-3.56, 2.83, 37.94], [-5.09, 4.28, 38.2], [-1.53, 2.81, 37.88], [-6.6, 2.96, 37.54], [-6.37, 5.8, 37.43], [-1.58, 4.48, 36.57], [-1.61, 1.28, 36.47], [-3.1, 5.99, 36.24], [-6.65, 1.3, 36.26], [-4.54, 1.35, 36.02], [-4.55, 4.37, 35.95], [-6.84, 5.96, 34.82], [-6.78, 2.86, 34.79], [-1.15, 4.4, 34.55], [-4.69, 2.82, 34.49], [-2.58, 2.81, 34.25], [-2.57, 5.97, 34.23], [-4.85, 4.41, 33.11], [-4.84, 1.28, 33.07], [-6.3, 5.97, 32.82], [-2.74, 1.28, 32.81], [-0.64, 1.26, 32.55], [-0.62, 4.41, 32.52], [-2.87, 5.92, 31.4], [-2.88, 2.84, 31.38], [-4.35, 4.41, 31.04], [-0.76, 2.81, 31.13], [-5.79, 2.81, 30.84], [-5.8, 5.98, 30.8], [-0.93, 4.37, 29.69], [-0.92, 1.35, 29.61], [-2.36, 5.99, 29.42], [-5.95, 1.34, 29.33], [-3.84, 1.27, 29.08], [-3.92, 4.52, 29.03], [-6.18, 5.94, 28.05], [-5.93, 2.88, 27.92], [-0.38, 4.27, 27.65], [-3.9, 2.81, 27.66], [-1.93, 2.84, 27.62], [-1.76, 5.85, 27.52]], "largest_force_eV_per_A": 0.065}, "run_times": ["structure search with the learned potential PET-MAD and D3 (126 atoms): 312 s on 16 vCPUs (AMD EPYC).", "r²SCAN+rVV10 potentials and edges of a bulk crystal in our DFT code (6 atoms): 4 s on 16 vCPUs (AMD EPYC).", "HSE06 band edges of a bulk crystal in our DFT code (6 atoms): 7 s on 16 vCPUs (AMD EPYC).", "r²SCAN+rVV10 relaxation of a slab in our DFT code, 7 runs (42 to 126 atoms): 52 to 880 s each on 16 vCPUs (AMD EPYC, Intel Xeon).", "r²SCAN+rVV10 single point of a slab in our DFT code, 7 runs (42 to 126 atoms): 34 to 554 s each on 16 vCPUs (AMD EPYC, Intel Xeon)."]}